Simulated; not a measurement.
{"series": "Local modes of B_Si–v_O(0) across hosts", "what_changes": "the host", "about": "These values are gathered from the members' own records, and the series may have further members that aren't given here. A pair of members is compared in the methods that have both. The methods disagree on it if two put it in opposite orders, each by more than any stated margin, and it's otherwise too close to tell if one is within that margin. Signs are counted likewise. A percentage is null where the mean size is within the margin. Agreement between methods doesn't show that they're right.", "quantities": [{"quantity": "the harmonic wavenumber of the highest local vibrational mode of the defect's light atoms and their neighbours, in cm⁻¹", "methods_and_checks": ["Plane-wave PAW DFT in VASP, by finite displacements, in cells of 64 to 224 sites. Each method relaxes the defect itself, on one fixed lattice. A mode counts as local only outside the host's phonon bands, so a defect with none may still vibrate faster than one whose mode lies in a gap between them. Another method's value is for the mode that is highest in r²SCAN, though it may not be that method's own highest. It's r²SCAN's value times their ratio, which may be from a smaller cell or fewer k-points. A small v is a vacancy. For modes of heavier atoms, r²SCAN passed a check against 45 measured lines in semiconductors, with none in an oxide. It found no mode for one. Its harmonic values of the rest were 2.0% off on average and 9% at worst, and its changes between defects in one host were 8% off, with the right sign in 269 of the 270 that were over 3%. HSE06 was about 2% off, and PBEsol and RPBE 3 to 4% too low."], "members": [{"member": "hafnon, HfSiO₄", "note": "In r²SCAN it lies 9% above the host's phonon bands. The light atom with the largest share is B (69%), which is nearest to O at 1.39 Å and O at 1.40 Å.", "r²SCAN": 1223.0, "HSE06": 1244.0, "PBEsol": 1205.0, "RPBE": 1214.0}, {"member": "α-quartz SiO₂", "note": "In r²SCAN it lies 11% above the host's phonon bands. The light atom with the largest share is B (52%), which is nearest to O at 1.36 Å and O at 1.37 Å.", "r²SCAN": 1363.0, "HSE06": 1387.0, "PBEsol": 1352.0, "RPBE": 1328.0}], "agreement": {"margin": 10.0, "all methods": {"on_each_member's_sign": {"agree": 2, "disagree": 0}, "on_each_pair's_order": {"agree": 1, "disagree": 0}}, "HSE06 against r²SCAN": {"on_each_member's_sign": {"agree": 2, "disagree": 0}, "on_each_pair's_order": {"agree": 1, "disagree": 0}, "mean_difference": 22.5, "mean_absolute_difference_as_percent_of_the_mean_size": 1.7, "mean_absolute_difference_in_changes_between_members_as_percent_of_their_mean_size": 2.1}, "PBEsol against r²SCAN": {"on_each_member's_sign": {"agree": 2, "disagree": 0}, "on_each_pair's_order": {"agree": 1, "disagree": 0}, "mean_difference": -14.5, "mean_absolute_difference_as_percent_of_the_mean_size": 1.1, "mean_absolute_difference_in_changes_between_members_as_percent_of_their_mean_size": 5.0}, "RPBE against r²SCAN": {"on_each_member's_sign": {"agree": 2, "disagree": 0}, "on_each_pair's_order": {"agree": 1, "disagree": 0}, "mean_difference": -22.0, "mean_absolute_difference_as_percent_of_the_mean_size": 1.7, "mean_absolute_difference_in_changes_between_members_as_percent_of_their_mean_size": 18.6}}}]}